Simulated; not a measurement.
{"material": "P-6m2 MoC(11-20) on R-3 CaMgC₂O₆(10-11)", "family": "metals on semiconductors and insulators", "design": {"substrate": "CaMgC2O6", "film": "MoC", "fit": 1}, "method": "One abrupt interface between two stoichiometric slabs in vacuum, at 0 K, with the film strained to the substrate. Indices are on the axes of each space group's standard setting. Each crystal was relaxed beforehand in r²SCAN+rVV10 in VASP. The learned potential PET-MAD ranked its faces and endings, and with D3 chose the arrangement, and but for magnetic metals and some other magnets set the film's thinning and inner displacements and each slab's far face, which DFT holds as they are. r²SCAN+rVV10 in our DFT code (PAW, 480 eV, dipole correction) relaxed up to 6 Å on each side of the interface, and the same atoms of each slab alone, for up to three pairs of endings. The values are those of the pair with the highest work of separation less the cost of its two cuts, which is the potential's less what the bare slabs gain in DFT. Band edges are those of the unstrained bulk crystals in HSE06, plus any spin–orbit shift from r²SCAN in VASP, lined up by the atoms' potentials in each slab's middle, and followed to the interface along any field there.", "check_against_measurements": {"summary": "The barriers were compared with published measurements on 249 pairs, whatever face was measured and with a pair's two barriers related by its measured gap, and were 0.45 eV off for electrons and 0.53 for holes (root mean square), with the largest misses on wide gaps. Their differences between two substrates under one metal beat predicting none, though for electrons only narrowly without the gaps of over 5 eV, but those between two metals on one substrate didn't: they were 0.44 eV off against 0.38, though 70% of those measured at 0.2 eV or more had the right sign. The works were compared with those of 62 pairs, mostly from liquid drops on ceramics or glass and then raised by 28% (the median by which the solid metals' calculated surface energies exceed their liquids' measured surface tensions), and were 0.76 J/m² too high on average, most of all on nitrides, SiC and diamond, and their differences were worse than predicting none (1.04 against 0.54 J/m²). The dipole is unchecked. Where two metals' barriers were calculated to differ by 0.65 eV or more, the measured difference was typically a third of that, so a ranking of metals is the calculation's, and may not hold in real contacts. The 25 electron barriers that were calculated at 0.6 eV or less, with 1.5 eV or more for holes, were 0.5 eV too low on average. About a fifth of the library was added after this comparison: most of its magnets, ordered alloys and semimetals, every crystal of over 24 atoms, and those with Pr, Nd or a noble gas. Eleven electron barriers with those metals, seven of them Cr's, were then 0.77 eV off, or 0.43 without Cr on BN, which was 2.2 eV too low. Three more were stopped unfinished.", "properties": {"electron barrier": {"bar": "missed, with an error in a change of substrate of 0.63 eV, against a bar of 0.40 and 1.31 for predicting no change", "least_change_taken_as_resolved": "0.65 eV"}, "hole barrier": {"bar": "missed, with an error in a change of substrate of 0.80 eV, against a bar of 0.40 and 1.71 for predicting no change", "least_change_taken_as_resolved": "0.8 eV"}}, "failed": {"a barrier's change between two metals on one substrate": "an error of 0.44 eV, against a bar of 0.40 and 0.38 for predicting no change", "work of separation": "an error in a change of 1.04 J/m², against a bar of 0.45 and 0.54 for predicting no change"}}, "known_limit": "Against measurements of liquid metals on crystals with a gap, this method's works of separation did worse than predicting no change. They are those of ideal, clean faces, and can be many times the measured ones, above all on diamond, SiC and nitrides. Our DFT code often warns that a k-mesh, which is shifted off Γ, lacks the crystal's symmetry. For 107 bulk crystals with that warning, the HSE06 gaps were within 0.1 eV of VASP's. Its effect on the slabs is untested.", "warnings": ["Nothing tests how far the two crystals would react in time, or whether this interface could be grown. Other faces, endings or oxygen contents can give very different values."], "caution": "Some of these results are doubtful; see the notes after them.", "substrate": {"formula": "CaMgC2O6", "space_group": "R-3", "lattice_lengths_A": [4.799, 4.799, 15.788], "face": "(10-11)", "cells_in_the_ending": 2, "outer_planes_before_relaxing": "CaO₂, C₂O₂ at 1.2 Å, Mg₂O₄ at 2.2 Å", "on_the_relaxed_bare_face": "each element's outermost atom lies at a depth of 0.0 Å for O, 0.3 Å for Ca, 0.9 Å for C and 2.0 Å for Mg", "hse06_gap_eV": 7.2, "r2scan_rvv10_gap_without_spin_orbit_coupling_eV": 5.84, "spin_orbit_coupling_included": false, "bare_ionisation_energy_eV": 7.43, "bare_electron_affinity_eV": 0.23}, "film": {"formula": "MoC", "space_group": "P-6m2", "lattice_lengths_A": [2.909, 2.909, 2.82], "face": "(11-20)", "cells_in_the_ending": 1, "outer_planes_before_relaxing": "MoC, MoC at 1.5 Å, MoC at 2.9 Å", "on_the_relaxed_bare_face": "each element's outermost atom lies at a depth of 0.0 Å for Mo and 0.1 Å for C", "note": "The lattice lengths are the unstrained crystal's, and the bare levels the strained film's.", "bare_work_function_eV": 4.28}, "fit": "4 cells of MoC(11-20) on 2 of CaMgC₂O₆(10-11), with [1-100] along [1-210], in 52.2 Å² and 164 atoms; the film is strained by −3.5% and −4.7% in the plane and +2.4% along its normal", "values": {"electron_barrier_eV": 2.78, "hole_barrier_eV": 4.41, "work_of_separation_J_per_m2": 0.82, "shortest_distance_across_A": 2.29, "interface_dipole_eV": 1.26}, "standard_errors": {}, "definitions": {"electron_barrier_eV": "The substrate's conduction edge less the Fermi level.", "hole_barrier_eV": "The Fermi level less the substrate's valence edge.", "work_of_separation_J_per_m2": "The energy to part the interface into two relaxed slabs, with the film still strained.", "shortest_distance_across_A": "The shortest distance between an atom of the substrate and one of the film.", "interface_dipole_eV": "How far joining raises the film's levels against the substrate's, from where a common vacuum level puts them."}, "search": ["the learned potential PET-MAD, with D3's dispersion, relaxed 32 placings, and has a work of separation of 0.95 J/m² for this one", "CaMgC₂O₆(10-11) is made neutral by a partly filled outer plane, and ends, before relaxing and in 2 cells of its face, in CaO₂, C₂O₂ at 1.2 Å, Mg₂O₄ at 2.2 Å", "MoC ends, before relaxing and in one cell of its face, in MoC, MoC at 1.5 Å, MoC at 2.9 Å"], "other_endings": [], "bonding": "shortest distance across 2.29 Å (Mo–O, the film's atom first); contacts within 1.17 times their covalent radii and 0.7 Å of both atoms' shortest: Mo–O 5.7 per nm² at 2.29–2.52 Å, C–Ca 3.8 per nm² at 2.50–2.86 Å", "structure": {"cell_A": [[4.799, 0.0, 0.0], [0.0, 10.884, 0.0], [0.0, 0.0, 46.08]], "symbols": "O O Ca C C O O O O Mg Mg O O O O C C O O Ca Ca O O C C O O O O Mg Mg O O O O C C O O Ca Ca O O C C O O O O Mg Mg O O O O C C O O Ca Ca O O C C O O O O Mg Mg O O O O C C O O Ca Ca O O C C O O O O Mg Mg O O O O C C Ca O O Mo C Mo C Mo C Mo C Mo C Mo C Mo C Mo C Mo C Mo C Mo C Mo C Mo C Mo C Mo C Mo C Mo C Mo C Mo C Mo C Mo C Mo C Mo C Mo C Mo C Mo C Mo C Mo C Mo C Mo C Mo C Mo C", "substrate_atoms": 100, "positions_from_the_learned_potential_A": [[1.51, 3.62, 7.25], [4.6, 6.49, 6.87], [2.39, 5.7, 7.19], [2.29, 2.82, 7.93], [0.13, 7.3, 7.8], [3.52, 2.69, 7.66], [1.38, 7.64, 7.88], [1.74, 2.25, 8.95], [4.09, 7.71, 8.68], [0.09, 3.42, 8.9], [2.43, 8.93, 9.04], [3.45, 4.98, 9.11], [0.89, 10.18, 9.0], [1.3, 5.1, 9.66], [3.6, 10.37, 9.75], [2.53, 5.1, 10.01], [0.08, 10.41, 9.94], [4.25, 2.74, 10.75], [1.9, 8.05, 10.78], [4.8, 6.66, 10.9], [2.42, 1.19, 10.87], [2.88, 5.32, 11.2], [0.5, 10.73, 11.12], [4.78, 2.99, 11.89], [2.4, 8.38, 11.92], [1.26, 2.99, 12.02], [3.68, 8.41, 12.05], [4.03, 3.19, 12.91], [1.63, 8.64, 12.91], [2.4, 4.46, 12.94], [4.8, 9.9, 12.94], [0.77, 5.72, 12.98], [3.17, 0.28, 12.98], [3.52, 5.95, 13.83], [1.12, 0.51, 13.83], [4.8, 5.97, 13.98], [2.4, 0.53, 13.98], [1.89, 3.69, 14.79], [4.29, 9.13, 14.79], [2.4, 7.71, 14.95], [4.8, 2.27, 14.95], [0.51, 6.29, 15.12], [2.91, 0.85, 15.12], [2.4, 4.01, 15.93], [4.8, 9.45, 15.93], [3.68, 4.03, 16.08], [1.28, 9.47, 16.08], [1.63, 4.25, 16.93], [4.03, 9.69, 16.93], [4.8, 5.52, 16.96], [2.4, 0.08, 16.96], [3.17, 6.78, 16.99], [0.77, 1.34, 16.99], [1.12, 7.01, 17.85], [3.52, 1.57, 17.85], [2.4, 7.03, 18.0], [4.8, 1.59, 18.0], [4.29, 4.75, 18.81], [1.89, 10.19, 18.81], [4.8, 8.77, 18.97], [2.4, 3.33, 18.97], [2.91, 7.35, 19.14], [0.51, 1.9, 19.14], [4.8, 5.06, 19.95], [2.4, 10.51, 19.95], [1.28, 5.09, 20.1], [3.68, 10.53, 20.1], [4.03, 5.31, 20.95], [1.63, 10.75, 20.95], [2.4, 6.58, 20.98], [4.8, 1.13, 20.98], [0.77, 7.84, 21.01], [3.17, 2.4, 21.01], [3.55, 8.04, 21.94], [1.13, 2.61, 21.89], [0.03, 8.05, 22.04], [2.41, 2.64, 22.0], [1.92, 5.73, 22.76], [4.31, 0.32, 22.87], [2.39, 9.85, 22.99], [4.79, 4.38, 22.95], [0.58, 8.32, 23.18], [2.92, 2.98, 23.14], [2.31, 5.96, 23.94], [4.76, 0.63, 24.04], [3.56, 6.01, 24.24], [1.24, 0.62, 24.23], [1.42, 6.05, 24.88], [3.97, 0.91, 24.99], [4.8, 7.6, 24.96], [2.4, 2.1, 24.85], [3.04, 8.81, 25.0], [0.72, 3.29, 25.13], [1.42, 8.2, 26.43], [3.45, 3.53, 25.93], [2.63, 8.23, 26.06], [4.71, 3.5, 26.08], [2.28, 5.35, 26.91], [3.56, 7.51, 26.67], [0.43, 3.75, 27.28], [2.09, 2.32, 39.21], [0.61, 3.67, 39.14], [4.56, 2.32, 37.8], [2.93, 3.68, 37.8], [2.14, 2.32, 36.31], [0.52, 3.68, 36.31], [4.55, 2.32, 34.83], [2.92, 3.68, 34.83], [2.15, 2.32, 33.34], [0.53, 3.68, 33.35], [4.55, 2.32, 31.86], [2.94, 3.67, 31.87], [2.17, 2.32, 30.37], [0.54, 3.66, 30.41], [4.5, 2.33, 28.94], [2.98, 3.69, 29.0], [2.09, 5.04, 39.21], [0.61, 6.4, 39.14], [4.56, 5.04, 37.8], [2.93, 6.4, 37.8], [2.14, 5.04, 36.31], [0.52, 6.4, 36.31], [4.55, 5.04, 34.83], [2.92, 6.4, 34.83], [2.15, 5.04, 33.35], [0.53, 6.4, 33.35], [4.55, 5.05, 31.88], [2.93, 6.41, 31.87], [2.17, 5.04, 30.4], [0.52, 6.41, 30.35], [4.52, 5.01, 29.02], [3.03, 6.37, 29.06], [2.09, 7.76, 39.21], [0.61, 9.12, 39.14], [4.56, 7.76, 37.8], [2.93, 9.12, 37.8], [2.14, 7.76, 36.31], [0.52, 9.12, 36.31], [4.55, 7.76, 34.83], [2.92, 9.12, 34.83], [2.15, 7.76, 33.34], [0.52, 9.12, 33.33], [4.55, 7.76, 31.84], [2.92, 9.12, 31.84], [2.15, 7.76, 30.36], [0.53, 9.1, 30.32], [4.48, 7.75, 28.83], [3.01, 9.11, 29.02], [2.09, 10.48, 39.21], [0.61, 0.95, 39.14], [4.56, 10.48, 37.8], [2.93, 0.95, 37.8], [2.14, 10.48, 36.31], [0.52, 0.96, 36.31], [4.55, 10.48, 34.83], [2.92, 0.96, 34.83], [2.15, 10.48, 33.33], [0.52, 0.95, 33.34], [4.54, 10.48, 31.85], [2.93, 0.95, 31.84], [2.16, 10.49, 30.35], [0.52, 0.97, 30.35], [4.47, 10.49, 28.95], [3.01, 0.98, 28.99]], "relaxed_positions_A": [[1.51, 3.62, 7.25], [4.6, 6.49, 6.87], [2.39, 5.7, 7.19], [2.29, 2.82, 7.93], [0.13, 7.3, 7.8], [3.52, 2.69, 7.66], [1.38, 7.64, 7.88], [1.74, 2.25, 8.95], [4.09, 7.71, 8.68], [0.09, 3.42, 8.9], [2.43, 8.93, 9.04], [3.45, 4.98, 9.11], [0.89, 10.18, 9.0], [1.3, 5.1, 9.66], [3.6, 10.37, 9.75], [2.53, 5.1, 10.01], [0.08, 10.41, 9.94], [4.25, 2.74, 10.75], [1.9, 8.05, 10.78], [4.8, 6.66, 10.9], [2.42, 1.19, 10.87], [2.88, 5.32, 11.2], [0.5, 10.73, 11.12], [4.78, 2.99, 11.89], [2.4, 8.38, 11.92], [1.26, 2.99, 12.02], [3.68, 8.41, 12.05], [4.03, 3.19, 12.91], [1.63, 8.64, 12.91], [2.4, 4.46, 12.94], [4.8, 9.9, 12.94], [0.77, 5.72, 12.98], [3.17, 0.28, 12.98], [3.52, 5.95, 13.83], [1.12, 0.51, 13.83], [4.8, 5.97, 13.98], [2.4, 0.53, 13.98], [1.89, 3.69, 14.79], [4.29, 9.13, 14.79], [2.4, 7.71, 14.95], [4.8, 2.27, 14.95], [0.51, 6.29, 15.12], [2.91, 0.85, 15.12], [2.4, 4.01, 15.93], [4.8, 9.45, 15.93], [3.68, 4.03, 16.08], [1.28, 9.47, 16.08], [1.63, 4.25, 16.93], [4.03, 9.69, 16.93], [4.8, 5.52, 16.96], [2.4, 0.08, 16.96], [3.17, 6.78, 16.99], [0.77, 1.34, 16.99], [1.12, 7.01, 17.85], [3.52, 1.57, 17.85], [2.4, 7.03, 18.0], [4.8, 1.59, 18.0], [4.29, 4.75, 18.81], [1.89, 10.19, 18.81], [4.8, 8.77, 18.97], [2.4, 3.33, 18.97], [2.91, 7.35, 19.14], [0.51, 1.9, 19.14], [4.8, 5.06, 19.95], [2.4, 10.51, 19.95], [1.28, 5.09, 20.1], [3.68, 10.53, 20.1], [4.03, 5.31, 20.95], [1.63, 10.75, 20.95], [2.4, 6.58, 20.98], [4.8, 1.13, 20.98], [0.77, 7.84, 21.01], [3.17, 2.4, 21.01], [3.55, 8.06, 21.92], [1.12, 2.64, 21.86], [0.03, 8.07, 22.04], [2.39, 2.66, 22.0], [1.89, 5.73, 22.73], [4.31, 0.33, 22.85], [2.4, 9.87, 23.03], [4.79, 4.39, 23.02], [0.57, 8.33, 23.18], [2.9, 3.0, 23.14], [2.3, 5.98, 23.92], [4.76, 0.67, 24.03], [3.55, 6.06, 24.17], [1.24, 0.66, 24.21], [1.42, 6.06, 24.86], [3.97, 0.96, 24.96], [4.78, 7.62, 24.99], [2.39, 2.14, 24.9], [3.09, 8.88, 24.99], [0.71, 3.3, 25.09], [1.39, 8.28, 26.34], [3.46, 3.61, 25.9], [2.62, 8.26, 26.01], [4.72, 3.54, 26.06], [2.25, 5.41, 26.95], [3.49, 7.48, 26.61], [0.45, 3.79, 27.24], [2.06, 2.28, 39.31], [0.58, 3.63, 39.24], [4.53, 2.28, 37.9], [2.89, 3.64, 37.89], [2.11, 2.28, 36.41], [0.49, 3.64, 36.41], [4.51, 2.28, 34.93], [2.89, 3.64, 34.92], [2.12, 2.28, 33.43], [0.49, 3.64, 33.44], [4.52, 2.27, 31.95], [2.89, 3.64, 31.95], [2.13, 2.28, 30.44], [0.5, 3.63, 30.48], [4.5, 2.28, 28.99], [2.98, 3.64, 29.08], [2.06, 5.0, 39.31], [0.58, 6.36, 39.24], [4.53, 5.0, 37.9], [2.89, 6.36, 37.89], [2.11, 5.0, 36.41], [0.49, 6.36, 36.41], [4.51, 5.0, 34.93], [2.89, 6.36, 34.92], [2.12, 5.0, 33.44], [0.49, 6.37, 33.44], [4.52, 5.0, 31.96], [2.89, 6.37, 31.95], [2.13, 5.0, 30.48], [0.49, 6.36, 30.45], [4.52, 4.98, 29.05], [3.03, 6.33, 29.14], [2.06, 7.72, 39.31], [0.58, 9.08, 39.24], [4.53, 7.72, 37.9], [2.89, 9.08, 37.89], [2.11, 7.72, 36.41], [0.49, 9.08, 36.41], [4.51, 7.72, 34.93], [2.89, 9.08, 34.92], [2.11, 7.72, 33.43], [0.49, 9.08, 33.43], [4.52, 7.72, 31.93], [2.88, 9.08, 31.92], [2.13, 7.71, 30.43], [0.49, 9.07, 30.41], [4.48, 7.7, 28.92], [3.0, 9.09, 29.07], [2.06, 10.44, 39.31], [0.58, 0.91, 39.24], [4.53, 10.44, 37.9], [2.89, 0.91, 37.89], [2.11, 10.44, 36.41], [0.49, 0.92, 36.41], [4.51, 10.44, 34.93], [2.89, 0.92, 34.92], [2.11, 10.44, 33.42], [0.49, 0.91, 33.43], [4.52, 10.44, 31.93], [2.89, 0.91, 31.93], [2.12, 10.45, 30.43], [0.48, 0.93, 30.44], [4.47, 10.45, 29.0], [3.01, 0.94, 29.05]], "largest_force_eV_per_A": 0.062}, "notes_on_the_results": {"warnings": ["CaMgC₂O₆'s bare levels, and so the dipole, are those of its partly filled plane, and may be far from a real surface's. So may the line-up, where the crystals hardly bond.", "The joined cell has rearranged, moving an atom of O in CaMgC₂O₆ by 2.1 Å, and another search could end elsewhere.", "Alone, the slab of CaMgC₂O₆ has rearranged, moving an atom of O by 2.1 Å, much as in the joined cell. Its bare levels are that slab's, and the work is measured against it."]}, "run_times": ["structure search with the learned potential PET-MAD and D3 (164 atoms): 527 s on 16 vCPUs (Intel Xeon).", "r²SCAN+rVV10 potentials and edges of a bulk crystal in our DFT code (10 atoms): 6 s on 16 vCPUs (AMD EPYC).", "HSE06 band edges of a bulk crystal in our DFT code (10 atoms): 7 s on 16 vCPUs (Intel Xeon).", "r²SCAN+rVV10 relaxation of a slab in our DFT code, 3 runs (64 to 164 atoms): 43 to 695 s each on 16 vCPUs (Intel Xeon).", "r²SCAN+rVV10 single point of a slab in our DFT code (164 atoms): 195 s on 60 vCPUs (Intel Xeon).", "r²SCAN+rVV10 single point of a slab in our DFT code, 2 runs (64 to 100 atoms): 44 to 121 s each on 16 vCPUs (Intel Xeon)."]}